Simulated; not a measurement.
{"property": "ideal tensile strength", "host": "Mo", "host_structure": "bcc", "load": "tension along [1 0 0]", "guest": "Pt on 1 of 16 Mo sites", "cell": "Mo15Pt", "series": ["The ideal strength of bcc Mo in tension along [1 0 0], with a guest on 1 of 16 Mo sites", "The ideal strength of bcc Mo in tension along [1 0 0], by its share of Pt on Mo sites"], "definition": "The crystal is stretched along [1 0 0], which is z, with its atoms and the other five stresses relaxed. The x axis is along [0 1 0]. The guests form an ordered, neutral superlattice, whether or not so much would dissolve. Its planes of guests can set the peak, so a random solution's strength may be quite different. The ideal strength is the first peak of the true stress against the engineering strain, along a path that keeps the cell's periodicity and the symmetry that the load leaves. It is an upper bound for a crystal with no defects, and real ones usually fail far below it.", "method": "r²SCAN, PBEsol and RPBE each relaxed the crystal and followed its own path, in VASP 6.6.1 (a patched build), in a cell of 16 atoms with 432 k-points and Methfessel–Paxton smearing of 0.2 eV. All values are from plane waves to 600 eV and the PAW datasets Mo_sv_GW and Pt_sv_GW. Stresses were corrected for the basis's Pulay stress. An optimiser of ours relaxed whatever the load's symmetry leaves free, until what was left should change the stress by about 1% or 0.02 GPa, though a point, even the peak, can be some 6% high where the crystal is about to give way. The highest point was then nudged, within that symmetry, and relaxed again more tightly. A fall of under 2% or 0.12 GPa isn't counted as a peak. The peak is the highest calculated point, so its strain can be off by half a step, and its stress can be about 2% low. The runs had no spin, and at the highest stress a start from parallel moments found no lower state. With no load, the cell was also relaxed from a shake, which found nothing over 0.015 eV lower. The pure host's path, on its own usual k-mesh, was tested near its highest stress, and further back if it was unstable there. The test took the phonons by finite displacements (Phonopy), at the 32 wavevectors of a supercell of 32 atoms with 216 k-points, and long waves in every direction from the elastic constants under that stress. It misses instabilities at other wavevectors, and any that has healed by that strain. Wavevectors are in the conventional cell's reciprocal vectors. There is no spin–orbit coupling, zero-point motion or temperature.", "known_errors": "Values of this sort haven't been checked against measurements. In a sample of cases, a finer k-mesh with less smearing moved most peaks by under 1%, but several metals' by up to 7%. Where a curve pauses, the mesh can also decide whether that pause counts as the first peak, and so change the value severalfold. Single points in a second code, our DFT code, on the same structures gave most peak stresses within 2%, and all over 1 GPa within 6%. A metal's first slope is less certain than its peak. In tests of a metal with a guest, the finer mesh moved changes from the pure host of under 20% by up to 2 percentage points, so a smaller change means little.", "peak_stress_GPa": {"r2SCAN": 22.7, "PBEsol": 20.9, "RPBE": 19.1}, "agreement": "The methods span 3.6 GPa, or 17% of their mean size.", "strain_at_the_peak_percent": {"r2SCAN": 11.2, "PBEsol": 11.1, "RPBE": 11.2}, "how_the_path_ends": {"r2SCAN, PBEsol and RPBE": "The stress passes through a smooth peak."}, "earlier_instability": "Whether a distortion that the path forbids sets in earlier wasn't tested. In r²SCAN, in the pure host, no tested phonon or long wave is clearly unstable at a strain of 12.5%, where the stress is 100% of its highest.", "pure_host_peak_stress_on_the_same_k_points_GPa": {"r2SCAN": 31.6, "PBEsol": 30.1, "RPBE": 27.4}, "change_from_the_pure_host_percent": {"r2SCAN": -28.2, "PBEsol": -30.4, "RPBE": -30.4}, "agreement_on_the_change": "The methods agree on the sign. They span 2.2 percentage points, or 7% of their mean size.", "unstrained_crystal": {"space_group": "Pm-3m (221)", "conventional_cell_to_which_the_indices_refer_as_a_mean_over_the_supercell": {"r2SCAN": {"a_ang": 3.151}, "PBEsol": {"a_ang": 3.131}, "RPBE": {"a_ang": 3.177}}, "volume_that_the_guest_adds_good_to_about_1_r2SCAN_ang3": -0.1, "structure_r2SCAN": {"cell_ang": [[0.0, 6.302, 0.0], [6.302, 0.0, 0.0], [0.0, 0.0, -6.302]], "atoms_ang": ["Mo 1.602 4.700 -4.700", "Mo 4.700 1.602 -4.700", "Mo 0.000 0.000 -3.151", "Mo 1.602 1.602 -1.602", "Mo 3.151 0.000 0.000", "Mo 0.000 3.151 0.000", "Mo 1.602 1.602 -4.700", "Mo 3.151 3.151 -3.151", "Mo 4.700 1.602 -1.602", "Mo 1.602 4.700 -1.602", "Mo 3.151 3.151 0.000", "Mo 4.700 4.700 -4.700", "Mo 0.000 3.151 -3.151", "Mo 3.151 0.000 -3.151", "Mo 4.700 4.700 -1.602", "Pt 0.000 0.000 0.000"]}}, "path_r2SCAN": {"columns": ["strain_percent", "stress_GPa", "energy_meV_per_atom", "volume_change_percent", "strain_along_x_percent", "strain_along_y_percent", "the_Mo–Mo_bond_that_stretches_most_ang"], "rows": ["0.0 | 0.03 | 0.0 | 0.0 | 0.0 | 0.0 | 3.204", "1.0 | 3.22 | 1.6 | 0.4 | -0.3 | -0.3 | 3.239", "2.5 | 7.65 | 9.5 | 1.0 | -0.7 | -0.7 | 3.293", "5.0 | 14.1 | 35.7 | 2.0 | -1.4 | -1.4 | 3.384", "7.5 | 18.9 | 74.9 | 2.9 | -2.2 | -2.2 | 3.479", "10.0 | 22.2 | 122.8 | 3.6 | -2.9 | -2.9 | 3.575", "11.2 | 22.7 | 148.4 | 3.8 | -3.4 | -3.4 | 3.631", "12.5 | 22.5 | 174.1 | 3.9 | -3.9 | -3.9 | 3.682", "15.0 | 21.3 | 222.7 | 4.0 | -4.9 | -4.9 | 3.781"]}, "path_PBEsol_strain_percent_and_stress_GPa": "0.0 0.01; 1.0 3.16; 2.5 7.47; 5.0 13.6; 7.5 18.2; 8.8 19.7; 10.0 20.7; 11.1 20.9; 12.5 20.5; 15.0 18.7", "path_RPBE_strain_percent_and_stress_GPa": "0.0 0.0; 1.0 2.83; 2.5 6.72; 5.0 12.3; 7.5 16.4; 10.0 18.8; 11.2 19.1; 12.5 18.8; 15.0 17.5", "at_the_highest_stress_r2SCAN": {"space_group": "P4/mmm (123)", "stresses_xx_yy_zz_yz_xz_xy_GPa_tension_positive": [-0.01, -0.01, 22.7, 0.0, 0.0, 0.0], "bonds_in_the_cell_with_their_lengths_unstrained_and_here_ang": ["4 Mo–Mo: 3.20 to 3.63", "2 Mo–Pt: 3.15 to 3.51", "6 Mo–Mo: 3.15 to 3.51", "4 Mo–Mo: 3.10 to 3.38", "8 Mo–Mo: 2.71 to 2.81", "16 Mo–Mo: 2.74 to 2.82", "8 Mo–Mo: 2.68 to 2.73", "4 more sets", "12 Mo–Mo: 3.15 to 3.04", "4 Mo–Pt: 3.15 to 3.04", "8 Mo–Mo: 3.20 to 3.05"], "structure": {"cell_ang": [[0.0, 6.088, 0.0], [6.088, 0.0, 0.0], [0.0, 0.0, -7.011]], "atoms_ang": ["Mo 1.526 4.562 -5.195", "Mo 4.562 1.526 -5.195", "Mo 0.000 0.000 -3.505", "Mo 1.526 1.526 -1.816", "Mo 3.044 0.000 0.000", "Mo 0.000 3.044 0.000", "Mo 1.526 1.526 -5.195", "Mo 3.044 3.044 -3.505", "Mo 4.562 1.526 -1.816", "Mo 1.526 4.562 -1.816", "Mo 3.044 3.044 0.000", "Mo 4.562 4.562 -5.195", "Mo 0.000 3.044 -3.505", "Mo 3.044 0.000 -3.505", "Mo 4.562 4.562 -1.816", "Pt 0.000 0.000 0.000"]}}, "run_times": ["r²SCAN relaxation of the crystal, in VASP, 2 runs (1 atoms): 29 to 178 s each on 16 vCPUs (AMD EPYC).", "r²SCAN relaxations of the crystal with its guest, in VASP (16 atoms): 1,619 s on 32 vCPUs (Intel Xeon).", "r²SCAN relaxations along the path, in VASP, 4 runs (16 atoms): 1,070 to 1,530 s each on 32 vCPUs (AMD EPYC).", "r²SCAN relaxations along the path, in VASP, 2 runs (1 atoms): 404 to 839 s each on 16 vCPUs (AMD EPYC).", "r²SCAN phonons and stiffness of the unstrained crystal, in VASP (32 atoms): 2,504 s on 32 vCPUs (Intel Xeon).", "r²SCAN phonons and stiffness of the strained crystal, in VASP (32 atoms): 2,670 s on 32 vCPUs (Intel Xeon).", "r²SCAN single point at the peak, and a trial of moments, in VASP (16 atoms): 1,021 s on 32 vCPUs (AMD EPYC).", "PBEsol relaxation of the crystal, in VASP (16 atoms): 281 s on 32 vCPUs (AMD EPYC).", "PBEsol relaxations along the path, in VASP, 3 runs (16 atoms): 1,070 to 1,546 s each on 32 vCPUs (Intel Xeon).", "PBEsol relaxation of the crystal, in VASP (1 atoms): 20 s on 16 vCPUs (AMD EPYC).", "PBEsol relaxations along the path, in VASP (1 atoms): 135 s on 16 vCPUs (AMD EPYC).", "RPBE relaxation of the crystal, in VASP (16 atoms): 388 s on 32 vCPUs (Intel Xeon).", "RPBE relaxations along the path, in VASP, 3 runs (16 atoms): 831 to 1,305 s each on 32 vCPUs (AMD EPYC, Intel Xeon).", "RPBE relaxation of the crystal, in VASP (1 atoms): 20 s on 16 vCPUs (AMD EPYC).", "RPBE relaxations along the path, in VASP (1 atoms): 184 s on 16 vCPUs (AMD EPYC)."]}